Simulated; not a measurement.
{"series": "Adsorption of EtOH on the Cl-ended (100) faces of Si and Ge", "what_changes": "the share of Ge", "about": "These values are gathered from the members' own records, and the series may have further members that aren't given here. A pair of members is compared in the methods that have both. The methods disagree on it if two put it in opposite orders, each by more than any stated margin, and it's otherwise too close to tell if one is within that margin. Signs are counted likewise. A percentage is null where the mean size is within the margin. Agreement between methods doesn't show that they're right.", "quantities": [{"quantity": "adsorption energy, in eV", "methods_and_checks": ["Plane-wave PAW DFT, with one adsorbate in a periodic slab's cell. A learned potential proposed the poses, r²SCAN+rVV10 relaxed the best, and the other functionals took its lowest structure, which they relaxed again on metals and left as it was elsewhere, so another form may be lower in them. Each value is for the lowest structure found in which the adsorbate stays whole, counted from the clean slab and the free adsorbate, and is negative for binding. A member that reacted in every start, or in effect in its lowest structure, is missing. Reactions weren't searched for and no barrier was calculated, so a member with no remark on a lower product may be only metastable too. Members can also differ in their cell, as each one's coverage shows, and unlike surfaces in their slab's thickness and in how fully they're ended."], "members": [{"member": "Si(100)-(2×1), with one Cl on each dimer atom", "note": "0.8 per nm²; no bond to the surface; its class is unchecked against measurements", "r²SCAN+rVV10": -0.25, "rev-vdW-DF2": -0.2, "RPBE-D3": -0.21, "HSE06-D3": -0.23, "ωB97M-V": -0.25}, {"member": "Si₀.₅Ge₀.₅(100)-(2×1), with one Cl on each dimer atom", "note": "0.8 per nm²; hydrogen-bonded; its class is unchecked against measurements", "r²SCAN+rVV10": -0.38, "rev-vdW-DF2": -0.32, "RPBE-D3": -0.24, "HSE06-D3": -0.31, "ωB97M-V": -0.44}, {"member": "Ge(100)-(2×1), with one Cl on each dimer atom", "note": "0.8 per nm²; hydrogen-bonded; its class is unchecked against measurements", "r²SCAN+rVV10": -0.43, "rev-vdW-DF2": -0.36, "RPBE-D3": -0.29, "HSE06-D3": -0.35, "ωB97M-V": -0.48}], "agreement": {"margin": 0.05, "all methods": {"on_each_member's_sign": {"agree": 3, "disagree": 0}, "on_each_pair's_order": {"agree": 1, "disagree": 0, "too_close_to_tell": 2}}, "rev-vdW-DF2 against r²SCAN+rVV10": {"on_each_member's_sign": {"agree": 3, "disagree": 0}, "on_each_pair's_order": {"agree": 2, "disagree": 0, "too_close_to_tell": 1}, "mean_difference": 0.06, "mean_absolute_difference_as_percent_of_the_mean_size": 17.0, "mean_absolute_difference_in_changes_between_members_as_percent_of_their_mean_size": 11.1}, "RPBE-D3 against r²SCAN+rVV10": {"on_each_member's_sign": {"agree": 3, "disagree": 0}, "on_each_pair's_order": {"agree": 1, "disagree": 0, "too_close_to_tell": 2}, "mean_difference": 0.107, "mean_absolute_difference_as_percent_of_the_mean_size": 30.2, "mean_absolute_difference_in_changes_between_members_as_percent_of_their_mean_size": 55.6}, "HSE06-D3 against r²SCAN+rVV10": {"on_each_member's_sign": {"agree": 3, "disagree": 0}, "on_each_pair's_order": {"agree": 2, "disagree": 0, "too_close_to_tell": 1}, "mean_difference": 0.0567, "mean_absolute_difference_as_percent_of_the_mean_size": 16.0, "mean_absolute_difference_in_changes_between_members_as_percent_of_their_mean_size": 33.3}, "ωB97M-V against r²SCAN+rVV10": {"on_each_member's_sign": {"agree": 3, "disagree": 0}, "on_each_pair's_order": {"agree": 2, "disagree": 0, "too_close_to_tell": 1}, "mean_difference": -0.0367, "mean_absolute_difference_as_percent_of_the_mean_size": 10.4, "mean_absolute_difference_in_changes_between_members_as_percent_of_their_mean_size": 33.3}}}]}